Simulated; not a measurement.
{"property": "wetting of a surface by a metal: the energies of its first pseudomorphic layers", "metal": "Ir", "substrate": "Mo(100)", "series": ["Whole layers on Mo(100), by the metal", "Whole layers of Ir, by the substrate"], "slab": "The slab was cut from the bulk crystal, and its lowest 2 atoms are held. Its cell has 10 atoms.", "method": "Plane-wave PAW DFT, with a dipole correction, a 15×15 k-mesh and 0.15 eV of Gaussian smearing, from which the energies are extrapolated to none. r²SCAN+rVV10 (cutoff 570 eV) chose the structures. PBEsol (420 eV), rev-vdW-DF2 (420 eV) and RPBE (420 eV) relaxed those again wherever they give a value, with no wider search. Each of these has its own lattice constant. In the DFT code each final energy had a search for lower electronic states with collinear spins, which doesn't try every magnetic order. There is no spin–orbit, zero-point or thermal term, and no vibrations were calculated. The free atom is in each method's lowest state, which needn't be the real atom's.", "search": "Each layer has one atom in the face's smallest cell. It was relaxed from each deep hollow of the best stack so far. Each method then relaxed the best again from a shifted start with no symmetry, while the other places may be saddles. The buried layer began as the first, with its atom and the substrate's top one swapped. The face's smallest cell allows nothing with a longer period, such as a slightly denser or looser layer, a dislocation, a ripple, or an alloy or antiferromagnetic order within a layer, any of which could lie lower. The clean face is unreconstructed too, which favours wetting where the real one reconstructs.", "definitions": "A layer's energy is the best stack's with it less the best without it, for each atom, over the unstrained bulk metal. If the first is negative, a whole layer is lower than large islands on this bare surface, so the metal wets it in equilibrium. If it's positive, this pseudomorphic layer alone doesn't wet.", "known_errors": "This method missed our own mark against measurements. In r²SCAN+rVV10 the first layer's sign gave the observed growth in 29 of 35 pairs, and wrongly said 'wets' in 1 and 'does not wet' in 5, while guessing that metals alone are wetted gets 29. Most of the latter misses are cobalt's. Real growth needn't be in equilibrium, and no nitride or carbide was among those pairs. On twelve of their own faces, metals' layers, which should be zero, were within 0.04 eV of it (about 1% of their cohesive energies). The smallest cell can hold a layer that isn't stable. Growing a stack layer by layer can miss a lower one. ", "doubts": ["Some of these results are doubtful; see the notes after them."], "layers'_energies_over_the_bulk_metal_eV": {"layer 1": {"r²SCAN+rVV10": -0.53, "PBEsol": -0.47, "rev-vdW-DF2": -0.52, "RPBE": -0.57}, "layer 2": {"r²SCAN+rVV10": 0.85, "PBEsol": 0.83, "rev-vdW-DF2": 0.79, "RPBE": 0.75}, "layer 3": {"r²SCAN+rVV10": 0.6, "PBEsol": 0.64, "rev-vdW-DF2": 0.59, "RPBE": 0.56}}, "agreement_on_the_sign": {"layer 1": "all 4 methods agree", "layer 2": "all 4 methods agree", "layer 3": "all 4 methods agree"}, "first_layer's_change_of_the_surface_energy_J_per_m2": {"r²SCAN+rVV10": -0.86, "PBEsol": -0.77, "rev-vdW-DF2": -0.85, "RPBE": -0.91}, "first_layer's_binding_against_free_atoms_eV": {"r²SCAN+rVV10": 8.11, "PBEsol": 8.85, "rev-vdW-DF2": 8.23, "RPBE": 7.1}, "first_layer_buried_under_the_substrate's_top_layer_over_lying_on_it_eV": {"r²SCAN+rVV10": 0.84, "PBEsol": 0.77, "rev-vdW-DF2": 0.79, "RPBE": 0.81}, "free_atom's_unpaired_electrons": {"r²SCAN+rVV10": 3.0, "PBEsol": 3.0, "rev-vdW-DF2": 3.0, "RPBE": 3.0}, "bulk_metal_cohesive_energy_eV": {"r²SCAN+rVV10": 7.58, "PBEsol": 8.38, "rev-vdW-DF2": 7.71, "RPBE": 6.53}, "in_r²SCAN+rVV10": {"surface_cell_ang": [[3.143, 0.0], [0.0, 3.143]], "bulk_metal": "fcc, with a = 3.834 Å", "principal_strains_of_the_layers_percent": {"against its own fcc (100)": [15.9, 15.9], "against bcc (100) at the same volume per atom": [3.3, 3.3]}, "clean_slab": {"work_function_eV": 3.92}, "with 1 layer": {"neighbours_beneath_from_the_first_layer_up": ["4 Mo at 2.54 Å and 1 Mo at 2.85 Å, and straight above Mo at a depth of 2.85 Å"], "bader_charges_from_the_first_layer_up_e": [-0.81], "Hirshfeld_moments_from_the_first_layer_up_muB": [0.03], "top_layer's_d_band_centre_within_-10_to_8_eV_of_the_Fermi_level_eV": -2.34, "work_function_eV": 5.17, "atoms_ang": ["Mo 0.000 0.000 2.000", "Mo 1.572 1.572 3.572", "Mo -0.001 -0.001 5.116", "Mo 1.569 1.569 6.708", "Mo -0.003 -0.003 8.266", "Mo 1.567 1.567 9.850", "Mo -0.005 -0.005 11.398", "Mo 1.566 1.566 13.008", "Mo -0.006 -0.006 14.543", "Mo 1.565 1.565 16.163", "Ir 3.137 3.137 17.392"]}, "with 2 layers": {"neighbours_beneath_from_the_first_layer_up": ["4 Mo at 2.57 Å and 1 Mo at 2.89 Å, and straight above Mo at a depth of 2.89 Å", "4 Ir at 2.61 Å and 1 Mo at 2.66 Å, and straight above Mo at a depth of 2.66 Å"], "bader_charges_from_the_first_layer_up_e": [-0.51, -0.22], "Hirshfeld_moments_from_the_first_layer_up_muB": [0.0, -0.04], "top_layer's_d_band_centre_within_-10_to_8_eV_of_the_Fermi_level_eV": -1.84, "work_function_eV": 4.97, "atoms_ang": ["Mo 0.000 0.000 2.000", "Mo 1.572 1.572 3.572", "Mo 0.000 0.000 5.123", "Mo 1.571 1.571 6.704", "Mo -0.001 -0.001 8.276", "Mo 1.571 1.571 9.851", "Mo -0.001 -0.001 11.411", "Mo 1.570 1.570 13.002", "Mo -0.001 -0.001 14.559", "Mo 1.571 1.571 16.157", "Ir 3.142 3.142 17.447", "Ir 4.714 4.714 18.820"]}, "with 3 layers": {"neighbours_beneath_from_the_first_layer_up": ["4 Mo at 2.57 Å and 1 Mo at 2.88 Å, and straight above Mo at a depth of 2.88 Å", "4 Ir at 2.72 Å and 1 Mo at 2.86 Å, and straight above Mo at a depth of 2.86 Å", "4 Ir at 2.56 Å and 1 Ir at 2.84 Å, and straight above Ir at a depth of 2.84 Å"], "bader_charges_from_the_first_layer_up_e": [-0.63, -0.06, -0.06], "Hirshfeld_moments_from_the_first_layer_up_muB": [-0.18, -0.23, -0.8], "top_layer's_d_band_centre_within_-10_to_8_eV_of_the_Fermi_level_eV": -2.13, "work_function_eV": 5.09, "atoms_ang": ["Mo 0.000 0.000 2.000", "Mo 1.572 1.572 3.572", "Mo 0.000 0.000 5.123", "Mo 1.571 1.571 6.704", "Mo -0.001 -0.001 8.275", "Mo 1.570 1.570 9.846", "Mo -0.002 -0.002 11.412", "Mo 1.570 1.570 12.997", "Mo -0.002 -0.002 14.558", "Mo 1.569 1.569 16.142", "Ir 3.141 3.141 17.440", "Ir 4.712 4.712 19.003", "Ir 6.284 6.284 20.277"]}, "with the buried layer": {"top_atoms_ang": ["Mo 1.571 1.571 13.014", "Mo 0.000 0.000 14.484", "Ir 1.571 1.571 16.172", "Mo 3.143 3.143 17.356"]}}, "notes_on_the_results": {"doubts": ["The clean slab is magnetic in r²SCAN+rVV10, which may be an artefact, and the energies there include whatever of that magnetism the metal quenches."]}, "run_times": ["r²SCAN+rVV10 relaxation of a bulk metal in the DFT code, 2 runs (1 atoms): 9 to 12 s each on 8 vCPUs (AMD EPYC).", "r²SCAN+rVV10 relaxation of a clean slab (10 atoms): 305 s on 16 vCPUs (AMD EPYC).", "r²SCAN+rVV10 relaxation of whole layers, with the search for lower states, in the DFT code, 4 runs (11 to 13 atoms): 382 to 592 s each on 8 vCPUs (AMD EPYC).", "r²SCAN+rVV10 relaxation of whole layers from a shifted start, with no symmetry, in the DFT code, 8 runs (11 to 13 atoms): 200 to 1,045 s each on 8 vCPUs (AMD EPYC).", "PBEsol relaxation of a bulk metal in the DFT code, 2 runs (1 atoms): 7 to 8 s each on 8 vCPUs (AMD EPYC).", "PBEsol relaxation of a clean slab (10 atoms): 18 s on 16 vCPUs (AMD EPYC).", "PBEsol relaxation of whole layers, with the search for lower states, in the DFT code, 4 runs (11 to 13 atoms): 87 to 115 s each on 8 vCPUs (AMD EPYC).", "PBEsol relaxation of whole layers from a shifted start, with no symmetry, in the DFT code, 4 runs (11 to 13 atoms): 34 to 67 s each on 8 vCPUs (AMD EPYC).", "rev-vdW-DF2 relaxation of a bulk metal in the DFT code, 2 runs (1 atoms): 7 s each on 8 vCPUs (AMD EPYC).", "rev-vdW-DF2 relaxation of a clean slab (10 atoms): 24 s on 16 vCPUs (AMD EPYC).", "rev-vdW-DF2 relaxation of whole layers, with the search for lower states, in the DFT code, 4 runs (11 to 13 atoms): 97 to 161 s each on 8 vCPUs (AMD EPYC).", "rev-vdW-DF2 relaxation of whole layers from a shifted start, with no symmetry, in the DFT code, 4 runs (11 to 13 atoms): 45 to 67 s each on 8 vCPUs (AMD EPYC).", "RPBE relaxation of a bulk metal in the DFT code, 2 runs (1 atoms): 7 to 9 s each on 8 vCPUs (AMD EPYC).", "RPBE relaxation of a clean slab (10 atoms): 20 s on 16 vCPUs (AMD EPYC).", "RPBE relaxation of whole layers, with the search for lower states, in the DFT code, 4 runs (11 to 13 atoms): 107 to 163 s each on 8 vCPUs (AMD EPYC).", "RPBE relaxation of whole layers from a shifted start, with no symmetry, in the DFT code, 4 runs (11 to 13 atoms): 58 to 73 s each on 8 vCPUs (AMD EPYC).", "r²SCAN+rVV10 single point of a clean slab, with the search for lower states, in the DFT code (10 atoms): 292 s on 16 vCPUs (AMD EPYC).", "r²SCAN+rVV10 states of a free atom in the DFT code (1 atoms): 242 s on 8 vCPUs (AMD EPYC).", "PBEsol single point of a clean slab, with the search for lower states, in the DFT code (10 atoms): 52 s on 16 vCPUs (AMD EPYC).", "PBEsol states of a free atom in the DFT code (1 atoms): 30 s on 8 vCPUs (AMD EPYC).", "rev-vdW-DF2 single point of a clean slab, with the search for lower states, in the DFT code (10 atoms): 54 s on 16 vCPUs (AMD EPYC).", "rev-vdW-DF2 states of a free atom in the DFT code (1 atoms): 164 s on 8 vCPUs (AMD EPYC).", "RPBE single point of a clean slab, with the search for lower states, in the DFT code (10 atoms): 62 s on 16 vCPUs (AMD EPYC).", "RPBE states of a free atom in the DFT code (1 atoms): 49 s on 8 vCPUs (AMD EPYC)."]}